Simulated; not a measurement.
{"formula": "Sc2Ni3Pt3", "space_group": "Pmmm", "property": "plasma frequency and Fermi velocity", "method": {"name": "r²SCAN", "program": "The DFT code and BoltzTraP2 26.3.1", "known_error": "In our tests on 28 metals, its plasma frequencies missed the measured ones by 13% in the median and were mostly too high, most of all in the magnets Fe and FeSn, at 1.7 and 2.6 times the measured."}, "notes": ["BoltzTraP2 interpolated the bands from 774 irreducible k-points. The sums over the Fermi surface are at 300 K, without spin–orbit coupling. The plasma frequency is Drude's, unscreened. All electrons are taken to have one mean free path λ, which isn't calculated. Correlations that make electrons heavier are left out.", "These are the figures of the magnetic order that is given, and can change much with that order.", "The remaining notes are on the crystal's structure and ground state.", "r²SCAN can give a metal moments that are too large, or that the real one lacks, and can choose the wrong order."], "caution": "The crystal's structure or ground state is in some doubt; see the notes after the results.", "values": {"plasma_frequency_eV": 3.48, "rms_fermi_velocity_1e5_m_per_s": 3.5, "resistivity_times_mean_free_path_1e-16_ohm_m2": 17.6, "lowest_plasma_frequency_eV": 2.91, "highest_plasma_frequency_eV": 3.8, "resistivity_times_mean_free_path_along_best_axis_1e-16_ohm_m2": 15.5, "resistivity_times_mean_free_path_along_worst_axis_1e-16_ohm_m2": 22.7, "spin_polarisation_of_current_percent": -4}, "structure": {"cell": {"a": 3.802, "b": 3.875, "c": 7.709}, "sites": [["Sc", "2q", 0, 0, 0.2445], ["Ni", "1b", 0.5, 0, 0], ["Ni", "1e", 0, 0.5, 0], ["Ni", "1g", 0, 0.5, 0.5], ["Pt", "1d", 0.5, 0, 0.5], ["Pt", "2t", 0.5, 0.5, 0.2389]], "relaxed_in": "r²SCAN", "starting_structure": "a guess, made by putting other elements into another crystal's structure, and relaxing or resizing it with learned potentials"}, "ground_state": {"method": "r²SCAN", "program": "dft", "energy_above_hull_meV_per_atom": 2, "magnetic_order": "ferromagnetic"}, "notes_on_the_results": {"notes": ["The plasma frequency is 3.80 eV along b, 3.66 along a and 2.91 along c, with a root mean square of 3.48.", "The resistivity times λ is 15.5 × 10⁻¹⁶ Ω m² along b, 16.1 along a and 22.7 along c, with a harmonic mean of 17.6.", "The mean plasma frequency is 2.40 eV for the majority spin and 2.51 eV for the minority spin, which add in squares. In these sums the two spins have 0.09 and 0.44 states per eV and atom, with root-mean-square velocities of 5.84 and 2.78 × 10⁵ m/s. With one relaxation time, the current's spin polarisation is 4%, in favour of the minority spin.", "The remaining notes are on the crystal's structure and ground state.", "Learned potentials relaxed some other structures of this formula and put them higher, and DFT didn't calculate them, so one may still be lower."]}, "run_times": {"this_property": ["r²SCAN single point with band energies, 6 runs (8 atoms, 800 k-points, spin-polarised): from 18 s (bands at 304 k-points) to 25 s (bands at 320 k-points) on 16 vCPUs (AMD EPYC), summing to 2.1 min.", "BoltzTraP2, band interpolation and Boltzmann transport, 3 runs (8 atoms): from 9 s (12 bands, 125 irreducible k-points) to 13 s (13 bands, 774 irreducible k-points) on 4 vCPUs (AMD EPYC), summing to 33 s.", "Together these used 36 vCPU-minutes."]}}